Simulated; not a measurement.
{"material": "P4₂/mmc PtS(101) on F-43m AlAs(100)", "family": "junctions of semiconductors and insulators", "design": {"substrate": "AlAs", "film": "PtS", "fit": 1}, "method": "One abrupt interface between two stoichiometric slabs in vacuum, at 0 K, with the film strained to the substrate. Indices are on the axes of each space group's standard setting. Each crystal was relaxed beforehand in r²SCAN+rVV10 in VASP. The learned potential PET-MAD ranked its faces and endings, and with D3 chose the arrangement, and but for magnetic metals and some other magnets set the film's thinning and inner displacements and each slab's far face, which DFT holds as they are. r²SCAN+rVV10 in our DFT code (PAW, 480 eV, dipole correction) relaxed up to 6 Å on each side of the interface, and the same atoms of each slab alone, for up to three pairs of endings. The values are those of the pair with the highest work of separation less the cost of its two cuts, which is the potential's less what the bare slabs gain in DFT. Band edges are those of the unstrained bulk crystals in HSE06, plus any spin–orbit shift from r²SCAN in VASP, lined up by the atoms' potentials in each slab's middle, and followed to the interface along any field there.", "check_against_measurements": {"summary": "The valence offsets were compared with published measurements on 103 pairs, whatever face was measured, and the conduction offsets on 40, many of them derived from measured gaps. They were 0.91 and 0.93 eV off (root mean square). Half of the valence offsets were within 0.38 eV, but 19 missed by over 1 eV, and the worst by 3.9 eV. Sorted afterwards, those with a face that is said to be made neutral by a partly filled plane, or with a warning of a field, did no better than predicting no change, and those with a gap of over 6 eV were about 1.2 eV off. The work and the dipole are unchecked. About a fifth of the library was added after this comparison: most of its magnets, ordered alloys and semimetals, every crystal of over 24 atoms, and those with Pr, Nd or a noble gas.", "properties": {"valence offset": {"bar": "missed, with a mean error in a change of 0.92 eV, against a bar of 0.35 and 1.76 for predicting no change", "least_change_taken_as_resolved": "0.95 eV"}, "conduction offset": {"bar": "missed, with a mean error in a change of 0.70 eV, against a bar of 0.35 and 1.42 for predicting no change", "least_change_taken_as_resolved": "0.95 eV"}}}, "known_limit": "Our DFT code often warns that a k-mesh, which is shifted off Γ, lacks the crystal's symmetry. For 107 bulk crystals with that warning, the HSE06 gaps were within 0.1 eV of VASP's. Its effect on the slabs is untested.", "warnings": ["Nothing tests how far the two crystals would react in time, or whether this interface could be grown. Other faces, endings or oxygen contents can give very different values."], "caution": "Some of these results are doubtful; see the notes after them.", "substrate": {"formula": "AlAs", "space_group": "F-43m", "lattice_lengths_A": [5.667, 5.667, 5.667], "face": "(100)", "cells_in_the_ending": 2, "outer_planes_before_relaxing": "As, Al₂ at 1.4 Å, As₂ at 2.8 Å", "on_the_relaxed_bare_face": "each element's outermost atom lies at a depth of 0.0 Å for As and 1.8 Å for Al", "hse06_gap_eV": 1.98, "r2scan_rvv10_gap_without_spin_orbit_coupling_eV": 1.76, "spin_orbit_coupling_included": true, "bare_ionisation_energy_eV": 6.67, "bare_electron_affinity_eV": 4.69}, "film": {"formula": "PtS", "space_group": "P4_2/mmc", "lattice_lengths_A": [3.476, 3.476, 6.121], "face": "(101)", "cells_in_the_ending": 1, "outer_planes_before_relaxing": "S, Pt₂ at 0.8 Å, S at 1.5 Å", "on_the_relaxed_bare_face": "each element's outermost atom lies at a depth of 0.0 Å for S and 0.7 Å for Pt", "note": "The lattice lengths are the unstrained crystal's, and the bare levels the strained film's.", "hse06_gap_eV": 1.57, "r2scan_rvv10_gap_without_spin_orbit_coupling_eV": 0.8, "spin_orbit_coupling_included": true, "bare_ionisation_energy_eV": 6.02, "bare_electron_affinity_eV": 4.45}, "fit": "5 cells of PtS(101) on 8 of AlAs(100), with [1-1-1] along [01-1], in 128.5 Å² and 272 atoms; the film is strained by +3.1% and +1.8% in the plane and −2.5% along its normal", "values": {"valence_offset_eV": 0.33, "conduction_offset_eV": -0.09, "work_of_separation_J_per_m2": 1.6, "shortest_distance_across_A": 2.24, "interface_dipole_eV": -0.32, "alignment": "between types I and II, as the two conduction edges are nearly level"}, "standard_errors": {}, "definitions": {"valence_offset_eV": "The film's valence edge less the substrate's.", "conduction_offset_eV": "The film's conduction edge less the substrate's.", "work_of_separation_J_per_m2": "The energy to part the interface into two relaxed slabs, with the film still strained.", "shortest_distance_across_A": "The shortest distance between an atom of the substrate and one of the film.", "interface_dipole_eV": "How far joining raises the film's levels against the substrate's, from where a common vacuum level puts them."}, "search": ["the learned potential PET-MAD, with D3's dispersion, relaxed 32 placings of 2 pairs of endings, and has a work of separation of 1.78 J/m² for this one", "AlAs(100) is made neutral by a partly filled outer plane, and ends, before relaxing and in 2 cells of its face, in As, Al₂ at 1.4 Å, As₂ at 2.8 Å", "PtS ends, before relaxing and in one cell of its face, in S, Pt₂ at 0.8 Å, S at 1.5 Å"], "other_endings": ["in the same DFT with AlAs ending in Al, As₂ at 1.4 Å, Al₂ at 2.8 Å, which ranks 0.22 J/m² behind: valence offset +0.18 eV, conduction offset −0.23 eV, dipole +0.46 eV and work of separation 1.07 J/m², with a bare ionisation energy of 5.74 eV for AlAs and S–Al nearest across (its joined cell's furthest atom, of Al, moved 1.94 Å; less sure, for next to no gap in the joined cell, a rearranged joined cell and a rearranged bare slab)"], "bonding": "shortest distance across 2.24 Å (S–As, the film's atom first); contacts within 1.17 times their covalent radii and 0.7 Å of both atoms' shortest: S–As 1.6 per nm² at 2.24–2.34 Å, S–Al 2.3 per nm² at 2.29–2.61 Å, Pt–As 4.7 per nm² at 2.36–2.51 Å, Pt–Al 4.7 per nm² at 2.37–2.61 Å", "structure": {"cell_A": [[0.0, 8.015, 0.0], [-16.029, 0.0, 0.0], [0.0, 0.0, 56.0]], "symbols": "As Al Al As As Al Al As As Al Al As As Al Al As As Al Al As As Al Al As As Al Al As As Al Al As As Al Al As As Al Al As As Al Al As As Al Al As As Al Al As As Al Al As As Al Al As As Al Al As As Al Al As As Al Al As As Al Al As As Al Al As As Al Al As As Al Al As As Al Al As As Al Al As As Al Al As As Al Al As As Al Al As As Al Al As S Pt Pt S S Pt Pt S S Pt Pt S S Pt Pt S S Pt Pt S S Pt Pt S S Pt Pt S S Pt Pt S S Pt Pt S S Pt Pt S S Pt Pt S S Pt Pt S S Pt Pt S S Pt Pt S S Pt Pt S S Pt Pt S S Pt Pt S S Pt Pt S S Pt Pt S S Pt Pt S S Pt Pt S S Pt Pt S S Pt Pt S S Pt Pt S S Pt Pt S S Pt Pt S S Pt Pt S S Pt Pt S S Pt Pt S S Pt Pt S S Pt Pt S S Pt Pt S S Pt Pt S S Pt Pt S S Pt Pt S S Pt Pt S S Pt Pt S S Pt Pt S S Pt Pt S S Pt Pt S", "substrate_atoms": 112, "positions_from_the_learned_potential_A": [[-10.02, 3.98, 6.71], [-11.5, 4.01, 8.51], [-8.54, 4.01, 8.51], [-8.01, 6.01, 9.82], [-8.01, 2.0, 9.82], [-10.02, 6.03, 11.25], [-10.02, 1.98, 11.25], [-10.02, 4.01, 12.66], [-6.01, 4.01, 12.66], [-8.01, 0.0, 14.08], [-8.01, 4.01, 14.08], [-8.01, 6.01, 15.5], [-8.01, 2.0, 15.5], [-10.02, 6.01, 16.91], [-10.02, 2.0, 16.91], [-10.02, 4.01, 18.33], [-6.01, 4.01, 18.33], [-8.01, 0.0, 19.75], [-8.01, 4.01, 19.75], [-8.08, 6.02, 21.18], [-8.01, 2.01, 21.21], [-6.04, 1.95, 22.68], [-6.02, 6.03, 22.46], [-10.03, 4.08, 24.12], [-5.83, 4.11, 23.89], [-8.39, 7.9, 25.5], [-7.85, 4.04, 25.18], [-7.51, 1.94, 26.26], [-14.02, 7.99, 6.71], [-15.51, 8.01, 8.51], [-12.55, 0.0, 8.51], [-12.02, 2.0, 9.82], [-12.02, 6.01, 9.82], [-14.03, 2.03, 11.25], [-14.02, 5.99, 11.25], [-14.03, 0.0, 12.66], [-10.02, 0.0, 12.66], [-12.02, 4.01, 14.08], [-12.02, 0.0, 14.08], [-12.02, 2.0, 15.5], [-12.02, 6.01, 15.5], [-14.03, 2.0, 16.91], [-14.03, 6.01, 16.91], [-14.03, 0.0, 18.33], [-10.02, 0.0, 18.33], [-12.02, 4.01, 19.75], [-12.02, 0.0, 19.75], [-12.0, 2.02, 21.17], [-11.95, 6.01, 21.12], [-10.07, 6.08, 22.68], [-10.01, 2.06, 22.64], [-13.91, 0.02, 23.9], [-10.29, 0.08, 24.09], [-12.0, 3.51, 25.63], [-12.24, 0.88, 25.58], [-13.67, 5.85, 26.63], [-2.0, 3.98, 6.71], [-3.48, 4.01, 8.51], [-0.53, 4.01, 8.51], [-0.0, 6.01, 9.82], [-16.03, 2.0, 9.82], [-2.0, 6.03, 11.25], [-2.0, 1.98, 11.25], [-2.0, 4.01, 12.66], [-14.03, 4.01, 12.66], [-0.0, 0.0, 14.08], [0.0, 4.01, 14.08], [-0.0, 6.01, 15.5], [0.0, 2.0, 15.5], [-2.0, 6.01, 16.91], [-2.0, 2.0, 16.91], [-2.0, 4.01, 18.33], [-14.03, 4.01, 18.33], [-0.0, 0.0, 19.75], [0.0, 4.01, 19.75], [-15.96, 6.0, 21.15], [-0.04, 1.99, 21.18], [-14.03, 2.03, 22.54], [-13.9, 6.03, 22.53], [-2.0, 3.97, 23.92], [-13.88, 4.05, 23.96], [-15.86, 7.64, 25.26], [-15.98, 4.33, 25.19], [-15.85, 2.01, 26.01], [-6.01, 7.99, 6.71], [-7.49, 8.01, 8.51], [-4.53, 0.0, 8.51], [-4.01, 2.0, 9.82], [-4.0, 6.01, 9.82], [-6.01, 2.03, 11.25], [-6.01, 5.99, 11.25], [-6.01, 0.0, 12.66], [-2.0, 0.0, 12.66], [-4.01, 4.01, 14.08], [-4.01, 0.0, 14.08], [-4.01, 2.0, 15.5], [-4.01, 6.01, 15.5], [-6.01, 2.0, 16.91], [-6.01, 6.01, 16.91], [-6.01, 0.0, 18.33], [-2.0, 0.0, 18.33], [-4.01, 4.01, 19.75], [-4.01, 0.0, 19.75], [-4.07, 1.97, 21.2], [-4.0, 6.02, 21.11], [-1.97, 5.92, 22.45], [-2.07, 1.94, 22.58], [-6.31, 7.85, 24.05], [-1.87, 7.86, 23.91], [-3.89, 4.56, 25.33], [-5.17, 7.95, 26.19], [-3.03, 6.95, 25.86], [-2.37, 7.6, 49.29], [-4.57, 7.21, 48.6], [-1.41, 1.5, 48.58], [-3.59, 5.16, 48.05], [-1.56, 1.2, 46.36], [-3.77, 0.8, 45.73], [-3.77, 4.8, 45.76], [-2.77, 6.79, 45.07], [-0.75, 2.82, 43.48], [-2.96, 2.41, 42.8], [-2.97, 6.42, 42.8], [-1.97, 0.4, 42.12], [-3.18, 5.99, 40.54], [-5.39, 5.58, 39.85], [-2.18, 7.98, 39.85], [-1.18, 1.96, 39.17], [-2.4, 7.55, 37.59], [-4.6, 7.14, 36.9], [-1.4, 1.53, 36.9], [-3.61, 5.13, 36.22], [-1.61, 1.1, 34.64], [-3.82, 0.69, 33.96], [-3.83, 4.7, 33.96], [-2.83, 6.69, 33.27], [-0.82, 2.72, 31.68], [-3.01, 2.28, 30.97], [-3.05, 6.27, 31.04], [-2.0, 0.23, 30.35], [-3.25, 5.78, 28.82], [-5.41, 5.56, 27.91], [-2.14, 7.62, 28.06], [-1.32, 1.71, 27.67], [-5.58, 1.19, 49.29], [-7.77, 0.8, 48.6], [-4.62, 3.11, 48.58], [-6.8, 6.76, 48.05], [-4.77, 2.8, 46.36], [-6.97, 2.4, 45.73], [-6.98, 6.41, 45.76], [-5.98, 0.38, 45.07], [-3.96, 4.42, 43.48], [-6.17, 4.01, 42.8], [-6.17, 0.01, 42.8], [-5.17, 2.0, 42.12], [-6.38, 7.59, 40.54], [-8.59, 7.18, 39.85], [-5.39, 1.57, 39.85], [-4.39, 3.56, 39.17], [-5.6, 1.14, 37.59], [-7.81, 0.73, 36.9], [-4.61, 3.13, 36.9], [-6.81, 6.73, 36.22], [-4.82, 2.7, 34.64], [-7.03, 2.29, 33.96], [-7.03, 6.3, 33.96], [-6.03, 0.28, 33.27], [-4.03, 4.27, 31.7], [-6.23, 3.89, 31.02], [-6.21, 7.9, 30.99], [-5.21, 1.88, 30.28], [-6.46, 7.51, 28.7], [-8.63, 7.04, 27.94], [-5.66, 1.56, 27.89], [-4.44, 3.48, 27.29], [-8.78, 2.79, 49.29], [-10.98, 2.4, 48.6], [-7.82, 4.71, 48.58], [-10.0, 0.35, 48.05], [-7.97, 4.41, 46.36], [-10.18, 4.0, 45.73], [-10.18, 8.01, 45.76], [-9.18, 1.99, 45.07], [-7.16, 6.03, 43.48], [-9.37, 5.61, 42.8], [-9.38, 1.61, 42.8], [-8.38, 3.6, 42.12], [-9.59, 1.18, 40.54], [-11.8, 0.77, 39.85], [-8.59, 3.17, 39.85], [-7.6, 5.17, 39.17], [-8.81, 2.74, 37.59], [-11.02, 2.33, 36.9], [-7.81, 4.74, 36.9], [-10.02, 0.32, 36.22], [-8.03, 4.3, 34.64], [-10.23, 3.89, 33.96], [-10.24, 7.9, 33.96], [-9.24, 1.88, 33.27], [-7.22, 5.91, 31.68], [-9.44, 5.53, 31.03], [-9.41, 1.48, 31.03], [-8.47, 3.52, 30.41], [-9.53, 1.05, 28.76], [-11.71, 0.62, 28.12], [-8.52, 3.03, 28.11], [-7.63, 5.04, 27.27], [-11.99, 4.4, 49.29], [-14.19, 4.01, 48.6], [-11.03, 6.31, 48.58], [-13.21, 1.95, 48.05], [-11.18, 6.01, 46.36], [-13.38, 5.61, 45.73], [-13.39, 1.6, 45.76], [-12.39, 3.59, 45.07], [-10.37, 7.63, 43.48], [-12.58, 7.22, 42.8], [-12.58, 3.21, 42.8], [-11.58, 5.21, 42.12], [-12.79, 2.78, 40.54], [-15.0, 2.37, 39.85], [-11.8, 4.78, 39.85], [-10.8, 6.77, 39.17], [-12.01, 4.34, 37.59], [-14.22, 3.93, 36.9], [-11.02, 6.34, 36.9], [-13.23, 1.92, 36.22], [-11.23, 5.91, 34.64], [-13.44, 5.5, 33.96], [-13.44, 1.49, 33.96], [-12.44, 3.48, 33.27], [-10.43, 7.52, 31.69], [-12.64, 7.11, 31.02], [-12.61, 3.1, 31.01], [-11.63, 5.11, 30.31], [-12.82, 2.64, 28.76], [-15.08, 2.07, 28.34], [-11.98, 4.65, 27.91], [-10.83, 6.62, 27.24], [-15.19, 6.0, 49.29], [-1.36, 5.61, 48.6], [-14.23, 7.92, 48.58], [-0.38, 3.56, 48.05], [-14.38, 7.61, 46.36], [-0.56, 7.21, 45.73], [-0.57, 3.2, 45.76], [-15.6, 5.19, 45.07], [-13.58, 1.22, 43.48], [-15.79, 0.81, 42.8], [-15.79, 4.82, 42.8], [-14.79, 6.81, 42.12], [-16.0, 4.38, 40.54], [-2.18, 3.97, 39.85], [-15.01, 6.38, 39.85], [-14.01, 0.36, 39.17], [-15.22, 5.95, 37.59], [-1.4, 5.54, 36.9], [-14.22, 7.94, 36.9], [-0.4, 3.52, 36.22], [-14.44, 7.51, 34.64], [-0.62, 7.1, 33.96], [-0.62, 3.1, 33.96], [-15.65, 5.09, 33.27], [-13.62, 1.1, 31.69], [-15.81, 0.72, 30.99], [-15.86, 4.76, 31.01], [-14.83, 6.72, 30.31], [-0.12, 4.22, 28.8], [-2.31, 3.73, 28.25], [-16.02, 5.89, 26.99], [-13.84, 0.09, 27.48]], "relaxed_positions_A": [[-10.02, 3.98, 6.71], [-11.5, 4.01, 8.51], [-8.54, 4.01, 8.51], [-8.01, 6.01, 9.82], [-8.01, 2.0, 9.82], [-10.02, 6.03, 11.25], [-10.02, 1.98, 11.25], [-10.02, 4.01, 12.66], [-6.01, 4.01, 12.66], [-8.01, 0.0, 14.08], [-8.01, 4.01, 14.08], [-8.01, 6.01, 15.5], [-8.01, 2.0, 15.5], [-10.02, 6.01, 16.91], [-10.02, 2.0, 16.91], [-10.02, 4.01, 18.33], [-6.01, 4.01, 18.33], [-8.01, 0.0, 19.75], [-8.01, 4.01, 19.75], [-8.06, 6.02, 21.18], [-8.01, 2.01, 21.21], [-6.05, 1.97, 22.7], [-6.01, 6.05, 22.49], [-10.05, 4.09, 24.09], [-5.82, 4.13, 23.92], [-8.43, 7.86, 25.53], [-7.87, 4.08, 25.17], [-7.65, 1.97, 26.26], [-14.02, 7.99, 6.71], [-15.51, 8.01, 8.51], [-12.55, 0.0, 8.51], [-12.02, 2.0, 9.82], [-12.02, 6.01, 9.82], [-14.03, 2.03, 11.25], [-14.02, 5.99, 11.25], [-14.03, 0.0, 12.66], [-10.02, 0.0, 12.66], [-12.02, 4.01, 14.08], [-12.02, 0.0, 14.08], [-12.02, 2.0, 15.5], [-12.02, 6.01, 15.5], [-14.03, 2.0, 16.91], [-14.03, 6.01, 16.91], [-14.03, 0.0, 18.33], [-10.02, 0.0, 18.33], [-12.02, 4.01, 19.75], [-12.02, 0.0, 19.75], [-12.0, 2.02, 21.16], [-11.97, 6.01, 21.1], [-10.08, 6.07, 22.65], [-10.01, 2.05, 22.65], [-13.91, 0.0, 23.87], [-10.31, 0.05, 24.07], [-11.95, 3.42, 25.64], [-12.24, 0.78, 25.59], [-13.58, 5.8, 26.57], [-2.0, 3.98, 6.71], [-3.48, 4.01, 8.51], [-0.53, 4.01, 8.51], [0.0, 6.01, 9.82], [-16.03, 2.0, 9.82], [-2.0, 6.03, 11.25], [-2.0, 1.98, 11.25], [-2.0, 4.01, 12.66], [-14.03, 4.01, 12.66], [0.0, 0.0, 14.08], [0.0, 4.01, 14.08], [0.0, 6.01, 15.5], [0.0, 2.0, 15.5], [-2.0, 6.01, 16.91], [-2.0, 2.0, 16.91], [-2.0, 4.01, 18.33], [-14.03, 4.01, 18.33], [0.0, 0.0, 19.75], [0.0, 4.01, 19.75], [-15.96, 6.0, 21.14], [-0.05, 1.99, 21.17], [-14.05, 2.02, 22.53], [-13.91, 6.0, 22.55], [-1.96, 3.97, 23.98], [-13.87, 4.01, 23.96], [-15.8, 7.68, 25.32], [-15.93, 4.34, 25.26], [-15.73, 2.04, 26.18], [-6.01, 7.99, 6.71], [-7.49, 8.01, 8.51], [-4.53, 0.0, 8.51], [-4.01, 2.0, 9.82], [-4.0, 6.01, 9.82], [-6.01, 2.03, 11.25], [-6.01, 5.99, 11.25], [-6.01, 0.0, 12.66], [-2.0, 0.0, 12.66], [-4.01, 4.01, 14.08], [-4.01, 0.0, 14.08], [-4.01, 2.0, 15.5], [-4.01, 6.01, 15.5], [-6.01, 2.0, 16.91], [-6.01, 6.01, 16.91], [-6.01, 0.0, 18.33], [-2.0, 0.0, 18.33], [-4.01, 4.01, 19.75], [-4.01, 0.0, 19.75], [-4.06, 1.98, 21.21], [-3.98, 6.03, 21.13], [-1.95, 5.92, 22.48], [-2.06, 1.96, 22.61], [-6.31, 7.88, 24.09], [-1.83, 7.87, 23.95], [-3.87, 4.54, 25.37], [-5.14, 8.02, 26.24], [-3.04, 6.96, 25.88], [-2.39, 7.63, 49.32], [-4.59, 7.24, 48.64], [-1.43, 1.53, 48.61], [-3.61, 5.18, 48.09], [-1.58, 1.23, 46.4], [-3.79, 0.82, 45.76], [-3.79, 4.83, 45.79], [-2.8, 6.82, 45.11], [-0.78, 2.84, 43.52], [-2.99, 2.43, 42.84], [-2.99, 6.44, 42.84], [-1.99, 0.42, 42.16], [-3.2, 6.01, 40.57], [-5.41, 5.6, 39.89], [-2.21, 8.01, 39.89], [-1.21, 1.98, 39.21], [-2.42, 7.57, 37.62], [-4.63, 7.16, 36.94], [-1.42, 1.56, 36.94], [-3.63, 5.15, 36.26], [-1.64, 1.12, 34.68], [-3.85, 0.71, 33.99], [-3.85, 4.72, 33.99], [-2.85, 6.72, 33.31], [-0.85, 2.76, 31.71], [-3.04, 2.3, 31.02], [-3.04, 6.28, 31.06], [-2.02, 0.26, 30.36], [-3.27, 5.8, 28.84], [-5.45, 5.52, 27.99], [-2.19, 7.66, 28.05], [-1.34, 1.74, 27.69], [-5.6, 1.21, 49.32], [-7.8, 0.83, 48.64], [-4.64, 3.13, 48.61], [-6.82, 6.79, 48.09], [-4.79, 2.83, 46.4], [-7.0, 2.42, 45.76], [-7.0, 6.43, 45.79], [-6.0, 0.41, 45.11], [-3.98, 4.45, 43.52], [-6.19, 4.04, 42.84], [-6.19, 0.03, 42.84], [-5.19, 2.02, 42.16], [-6.41, 7.61, 40.57], [-8.61, 7.2, 39.89], [-5.41, 1.6, 39.89], [-4.41, 3.59, 39.21], [-5.62, 1.16, 37.62], [-7.83, 0.75, 36.94], [-4.63, 3.16, 36.94], [-6.84, 6.75, 36.26], [-4.84, 2.73, 34.68], [-7.05, 2.32, 33.99], [-7.05, 6.33, 33.99], [-6.06, 0.3, 33.31], [-4.05, 4.29, 31.73], [-6.25, 3.91, 31.07], [-6.24, 7.93, 31.01], [-5.26, 1.92, 30.31], [-6.46, 7.53, 28.71], [-8.64, 7.02, 27.97], [-5.76, 1.61, 27.87], [-4.44, 3.46, 27.31], [-8.8, 2.82, 49.32], [-11.0, 2.43, 48.64], [-7.84, 4.73, 48.61], [-10.02, 0.38, 48.09], [-8.0, 4.43, 46.4], [-10.2, 4.03, 45.76], [-10.21, 8.03, 45.79], [-9.21, 2.01, 45.11], [-7.19, 6.05, 43.52], [-9.4, 5.64, 42.84], [-9.4, 1.63, 42.84], [-8.4, 3.63, 42.16], [-9.61, 1.2, 40.57], [-11.82, 0.79, 39.89], [-8.62, 3.2, 39.89], [-7.62, 5.19, 39.21], [-8.83, 2.77, 37.62], [-11.04, 2.35, 36.94], [-7.84, 4.76, 36.94], [-10.04, 0.34, 36.26], [-8.05, 4.33, 34.68], [-10.26, 3.92, 33.99], [-10.26, 7.93, 33.99], [-9.26, 1.91, 33.31], [-7.24, 5.94, 31.72], [-9.47, 5.52, 31.11], [-9.44, 1.48, 31.06], [-8.49, 3.53, 30.46], [-9.56, 1.05, 28.8], [-11.71, 0.54, 28.13], [-8.57, 3.02, 28.15], [-7.67, 5.01, 27.3], [-12.01, 4.42, 49.32], [-14.21, 4.03, 48.64], [-11.05, 6.34, 48.61], [-13.23, 1.98, 48.09], [-11.2, 6.04, 46.4], [-13.41, 5.63, 45.76], [-13.41, 1.62, 45.79], [-12.41, 3.61, 45.11], [-10.39, 7.65, 43.52], [-12.6, 7.24, 42.84], [-12.61, 3.24, 42.84], [-11.61, 5.23, 42.16], [-12.82, 2.8, 40.57], [-15.03, 2.39, 39.89], [-11.82, 4.8, 39.89], [-10.82, 6.79, 39.21], [-12.04, 4.37, 37.62], [-14.24, 3.96, 36.94], [-11.04, 6.36, 36.94], [-13.25, 1.95, 36.26], [-11.25, 5.93, 34.68], [-13.46, 5.52, 33.99], [-13.47, 1.52, 33.99], [-12.47, 3.51, 33.31], [-10.47, 7.52, 31.73], [-12.68, 7.09, 31.1], [-12.59, 3.08, 31.04], [-11.65, 5.1, 30.35], [-12.79, 2.56, 28.8], [-15.09, 2.06, 28.52], [-11.89, 4.53, 27.89], [-10.8, 6.55, 27.23], [-15.22, 6.02, 49.32], [-1.39, 5.63, 48.64], [-14.26, 7.94, 48.61], [-0.41, 3.58, 48.09], [-14.41, 7.64, 46.4], [-0.58, 7.23, 45.76], [-0.59, 3.23, 45.79], [-15.62, 5.22, 45.11], [-13.6, 1.24, 43.52], [-15.81, 0.83, 42.84], [-15.81, 4.84, 42.84], [-14.81, 6.83, 42.16], [-16.02, 4.41, 40.57], [-2.2, 4.0, 39.89], [-15.03, 6.4, 39.89], [-14.03, 0.38, 39.21], [-15.24, 5.97, 37.62], [-1.42, 5.56, 36.94], [-14.25, 7.97, 36.94], [-0.43, 3.55, 36.26], [-14.46, 7.54, 34.68], [-0.64, 7.12, 33.99], [-0.64, 3.12, 33.99], [-15.67, 5.11, 33.31], [-13.63, 1.1, 31.73], [-15.83, 0.74, 31.03], [-15.93, 4.84, 31.04], [-14.86, 6.75, 30.31], [-0.18, 4.33, 28.84], [-2.34, 3.76, 28.29], [-15.95, 5.92, 27.05], [-13.81, -0.07, 27.5]], "largest_force_eV_per_A": 0.046}, "notes_on_the_results": {"warnings": ["Alone, the slab of AlAs has states deep in its gap, as a face that isn't fully reconstructed does. Its bare levels, the dipole and the work may therefore be far from a real surface's, and so may the line-up where the crystals hardly bond.", "The joined cell has next to no gap in r²SCAN, so the offsets depend on how the states there are filled.", "The joined cell has rearranged, moving an atom of As in AlAs by 1.7 Å and an atom of Pt in PtS by 1.4 Å, and another search could end elsewhere."]}, "run_times": ["structure search with the learned potential PET-MAD and D3 (272 atoms): 703 s on 16 vCPUs (AMD EPYC).", "r²SCAN+rVV10 potentials and edges of a bulk crystal in our DFT code, 2 runs (2 to 4 atoms): 4 to 8 s each on 16 vCPUs (AMD EPYC, Intel Xeon).", "HSE06 band edges of a bulk crystal in our DFT code, 2 runs (2 to 4 atoms): 6 to 8 s each on 16 vCPUs (AMD EPYC, Intel Xeon).", "r²SCAN+rVV10 relaxation of a slab in our DFT code, 5 runs (112 to 272 atoms): 100 to 4,180 s each on 16 vCPUs (AMD EPYC, Intel Xeon).", "r²SCAN+rVV10 single point of a slab in our DFT code, 2 runs (272 atoms): 341 to 368 s each on 60 vCPUs (AMD EPYC).", "r²SCAN+rVV10 single point of a slab in our DFT code, 3 runs (112 to 160 atoms): 85 to 279 s each on 16 vCPUs (AMD EPYC, Intel Xeon)."]}